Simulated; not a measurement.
{"series": "Vacancies, alone or with a guest, diffusing along the (10-12) twin boundary of TaN (WC type)", "what_changes": "the moving element", "about": "These values are gathered from the members' own records, and the series may have further members that aren't given here. A pair of members is compared in the methods that have both. The methods disagree on it if two put it in opposite orders, each by more than any stated margin, and it's otherwise too close to tell if one is within that margin. Signs are counted likewise. A percentage is null where the mean size is within the margin. Agreement between methods doesn't show that they're right.", "quantities": [{"quantity": "migration barrier in the easiest direction, in eV", "methods_and_checks": [{"for": ["C in place of N, with one N vacancy", "the N vacancy", "O in place of N, with one N vacancy", "F in place of N, with one N vacancy", "Al in place of Ta, with one Ta vacancy", "Si in place of Ta, with one Ta vacancy", "Cl in place of N, with one N vacancy", "Cu in place of Ta, with one Ta vacancy", "Ru in place of Ta, with one Ta vacancy", "the Ta vacancy", "W in place of Ta, with one Ta vacancy"], "about": "r²SCAN forms and saddles in the DFT code, from a learned potential's search, with the other methods as single points on those structures, scaled to their own lattices. They're at 0 K, with one defect in a small periodic cell. Each migration barrier counts from the lowest state in its own cell, so a boundary that binds the mover can have a higher one than the crystal and still carry more. A migration barrier leaves out the cost of forming the defect. No antisites were sought. Too few measurements could be compared to pass or fail our migration barriers in conducting compounds. The mean error of r²SCAN was 1.56 eV for 3 loosely measured activation energies of guests in films of TiN (205% of their size, with all of ours too high). Such measurements disagree widely, and a film may have open gaps between its grains."}, {"for": ["Co in place of Ta, with one Ta vacancy"], "about": "r²SCAN forms and saddles in the DFT code, from a learned potential's search, with the other methods as single points on those structures, scaled to their own lattices. They're at 0 K, with one defect in a small periodic cell. Each migration barrier counts from the lowest state in its own cell, so a boundary that binds the mover can have a higher one than the crystal and still carry more. A migration barrier leaves out the cost of forming the defect. No antisites were sought. Too few measurements could be compared to pass or fail our migration barriers in conducting compounds. The mean error of r²SCAN was 1.56 eV for 3 loosely measured activation energies of guests in films of TiN (205% of their size, with all of ours too high). Such measurements disagree widely, and a film may have open gaps between its grains."}], "members": [{"member": "C in place of N, with one N vacancy", "r²SCAN": 3.4, "PBEsol": 3.47, "RPBE": 3.23}, {"member": "the N vacancy", "r²SCAN": 2.51, "PBEsol": 2.49, "RPBE": 2.23}, {"member": "O in place of N, with one N vacancy", "note": "For O in place of N, with one N vacancy, at the boundary: the final single point at its highest point along [1-210] is magnetic, which lowers it by 0.06 eV in r²SCAN, and it wasn't relaxed in that state.", "r²SCAN": 3.53, "PBEsol": 3.53, "RPBE": 3.24}, {"member": "F in place of N, with one N vacancy", "r²SCAN": 3.35, "PBEsol": 3.17, "RPBE": 3.09}, {"member": "Al in place of Ta, with one Ta vacancy", "note": "For Al in place of Ta, with one Ta vacancy, at the boundary: it probably lies lower just beyond the searched zone, so it may not stay at the boundary.", "r²SCAN": 3.1, "PBEsol": 3.06, "RPBE": 2.83}, {"member": "Si in place of Ta, with one Ta vacancy", "r²SCAN": 3.49, "PBEsol": 3.26, "RPBE": 3.2}, {"member": "Cl in place of N, with one N vacancy", "r²SCAN": 3.32, "PBEsol": 3.47, "RPBE": 3.03}, {"member": "Co in place of Ta, with one Ta vacancy", "r²SCAN": 3.23, "PBEsol": 3.03, "RPBE": 2.8}, {"member": "Cu in place of Ta, with one Ta vacancy", "note": "For Cu in place of Ta, with one Ta vacancy, at the boundary: it probably lies lower just beyond the searched zone, so it may not stay at the boundary.", "r²SCAN": 3.69, "PBEsol": 3.03, "RPBE": 3.37}, {"member": "Ru in place of Ta, with one Ta vacancy", "r²SCAN": 3.2, "PBEsol": 3.36, "RPBE": 3.04}, {"member": "the Ta vacancy", "note": "For the Ta vacancy, at the boundary: it probably lies lower just beyond the searched zone, so it may not stay at the boundary.", "r²SCAN": 2.5, "PBEsol": 2.42, "RPBE": 2.33}, {"member": "W in place of Ta, with one Ta vacancy", "r²SCAN": 3.87, "PBEsol": 3.52, "RPBE": 3.43}], "agreement": {"margin": 0.05, "PBEsol against r²SCAN": {"on_each_member's_sign": {"agree": 12, "disagree": 0}, "on_each_pair's_order": {"agree": 44, "disagree": 10, "too_close_to_tell": 12}, "mean_difference": -0.115, "mean_absolute_difference_as_percent_of_the_mean_size": 5.5, "mean_absolute_difference_in_changes_between_members_as_percent_of_their_mean_size": 55.8}, "RPBE against r²SCAN": {"on_each_member's_sign": {"agree": 12, "disagree": 0}, "on_each_pair's_order": {"agree": 56, "disagree": 0, "too_close_to_tell": 10}, "mean_difference": -0.281, "mean_absolute_difference_as_percent_of_the_mean_size": 8.6, "mean_absolute_difference_in_changes_between_members_as_percent_of_their_mean_size": 21.8}}}, {"quantity": "segregation energy of the lowest state, in eV (negative where it's bound)", "methods_and_checks": [{"for": ["C in place of N, with one N vacancy", "the N vacancy", "Cl in place of N, with one N vacancy", "the Ta vacancy", "W in place of Ta, with one Ta vacancy"], "about": "r²SCAN forms and saddles in the DFT code, from a learned potential's search, with the other methods as single points on those structures, scaled to their own lattices. They're at 0 K, with one defect in a small periodic cell. Each migration barrier counts from the lowest state in its own cell, so a boundary that binds the mover can have a higher one than the crystal and still carry more. A migration barrier leaves out the cost of forming the defect. No antisites were sought. Too few measurements could be compared to pass or fail our migration barriers in conducting compounds. The mean error of r²SCAN was 1.56 eV for 3 loosely measured activation energies of guests in films of TiN (205% of their size, with all of ours too high). Such measurements disagree widely, and a film may have open gaps between its grains."}, {"for": ["O in place of N, with one N vacancy", "F in place of N, with one N vacancy", "Al in place of Ta, with one Ta vacancy", "Si in place of Ta, with one Ta vacancy", "Cu in place of Ta, with one Ta vacancy", "Ru in place of Ta, with one Ta vacancy"], "about": "r²SCAN forms and saddles in the DFT code, from a learned potential's search, with the other methods as single points on those structures, scaled to their own lattices. They're at 0 K, with one defect in a small periodic cell. Each migration barrier counts from the lowest state in its own cell, so a boundary that binds the mover can have a higher one than the crystal and still carry more. A migration barrier leaves out the cost of forming the defect. No antisites were sought. Too few measurements could be compared to pass or fail our migration barriers in conducting compounds. The mean error of r²SCAN was 1.56 eV for 3 loosely measured activation energies of guests in films of TiN (205% of their size, with all of ours too high). Such measurements disagree widely, and a film may have open gaps between its grains. The perfect crystal's energy, from which a segregation energy counts, is corrected to a cell of 432 sites, by r²SCAN's change there, in every method. "}, {"for": ["Co in place of Ta, with one Ta vacancy"], "about": "r²SCAN forms and saddles in the DFT code, from a learned potential's search, with the other methods as single points on those structures, scaled to their own lattices. They're at 0 K, with one defect in a small periodic cell. Each migration barrier counts from the lowest state in its own cell, so a boundary that binds the mover can have a higher one than the crystal and still carry more. A migration barrier leaves out the cost of forming the defect. No antisites were sought. Too few measurements could be compared to pass or fail our migration barriers in conducting compounds. The mean error of r²SCAN was 1.56 eV for 3 loosely measured activation energies of guests in films of TiN (205% of their size, with all of ours too high). Such measurements disagree widely, and a film may have open gaps between its grains."}], "members": [{"member": "C in place of N, with one N vacancy", "r²SCAN": -1.64, "PBEsol": -1.58, "RPBE": -1.49}, {"member": "the N vacancy", "r²SCAN": -1.92, "PBEsol": -1.79, "RPBE": -1.72}, {"member": "O in place of N, with one N vacancy", "note": "For O in place of N, with one N vacancy, at the boundary: the final single point at its highest point along [1-210] is magnetic, which lowers it by 0.06 eV in r²SCAN, and it wasn't relaxed in that state.", "r²SCAN": -3.11, "PBEsol": -2.94, "RPBE": -2.88}, {"member": "F in place of N, with one N vacancy", "r²SCAN": -5.07, "PBEsol": -4.81, "RPBE": -4.74}, {"member": "Al in place of Ta, with one Ta vacancy", "note": "For Al in place of Ta, with one Ta vacancy, at the boundary: it probably lies lower just beyond the searched zone, so it may not stay at the boundary. For Al in place of Ta, with one Ta vacancy, in the perfect crystal: the final single point at its lowest form is magnetic, which lowers it by 0.06 eV in r²SCAN, and it wasn't relaxed in that state. For Al in place of Ta, with one Ta vacancy, in the perfect crystal: the final single point at its highest point in any direction is magnetic, which lowers it by 0.09 eV in r²SCAN, and it wasn't relaxed in that state.", "r²SCAN": -1.53, "PBEsol": -0.97, "RPBE": -1.15}, {"member": "Si in place of Ta, with one Ta vacancy", "note": "For Si in place of Ta, with one Ta vacancy, in the perfect crystal: the final single point at its highest point in any direction is magnetic, which lowers it by 0.07 eV in r²SCAN, and it wasn't relaxed in that state.", "r²SCAN": -1.51, "PBEsol": -0.84, "RPBE": -1.3}, {"member": "Cl in place of N, with one N vacancy", "note": "For Cl in place of N, with one N vacancy, in the perfect crystal: the final single point at its lowest form is magnetic, which lowers it by 0.13 eV in r²SCAN, and it wasn't relaxed in that state.", "r²SCAN": -4.56, "PBEsol": -4.35, "RPBE": -4.28}, {"member": "Co in place of Ta, with one Ta vacancy", "r²SCAN": -1.23}, {"member": "Cu in place of Ta, with one Ta vacancy", "note": "For Cu in place of Ta, with one Ta vacancy, at the boundary: it probably lies lower just beyond the searched zone, so it may not stay at the boundary. For Cu in place of Ta, with one Ta vacancy, in the perfect crystal: the final single point at its highest point in any direction is magnetic, which lowers it by 0.07 eV in r²SCAN, and it wasn't relaxed in that state.", "r²SCAN": -1.56, "RPBE": -1.25}, {"member": "Ru in place of Ta, with one Ta vacancy", "note": "For Ru in place of Ta, with one Ta vacancy, in the perfect crystal: the final single point at its highest point in any direction is magnetic, which lowers it by 0.06 eV in r²SCAN, and it wasn't relaxed in that state.", "r²SCAN": -1.01, "PBEsol": -0.49, "RPBE": -0.71}, {"member": "the Ta vacancy", "note": "For the Ta vacancy, at the boundary: it probably lies lower just beyond the searched zone, so it may not stay at the boundary. ", "r²SCAN": -0.66, "PBEsol": -0.34, "RPBE": -0.46}, {"member": "W in place of Ta, with one Ta vacancy", "note": "For W in place of Ta, with one Ta vacancy, in the perfect crystal: the final single point at its highest point in any direction is magnetic, which lowers it by 0.08 eV in r²SCAN, and it wasn't relaxed in that state.", "r²SCAN": -1.18, "PBEsol": -0.82, "RPBE": -0.94}]}, {"quantity": "migration barrier in the easiest direction less the perfect crystal's, in eV", "methods_and_checks": [{"for": ["C in place of N, with one N vacancy", "the N vacancy", "O in place of N, with one N vacancy", "F in place of N, with one N vacancy", "Al in place of Ta, with one Ta vacancy", "Si in place of Ta, with one Ta vacancy", "Cl in place of N, with one N vacancy", "Cu in place of Ta, with one Ta vacancy", "Ru in place of Ta, with one Ta vacancy", "the Ta vacancy", "W in place of Ta, with one Ta vacancy"], "about": "r²SCAN forms and saddles in the DFT code, from a learned potential's search, with the other methods as single points on those structures, scaled to their own lattices. They're at 0 K, with one defect in a small periodic cell. Each migration barrier counts from the lowest state in its own cell, so a boundary that binds the mover can have a higher one than the crystal and still carry more. A migration barrier leaves out the cost of forming the defect. No antisites were sought. Too few measurements could be compared to pass or fail our migration barriers in conducting compounds. The mean error of r²SCAN was 1.56 eV for 3 loosely measured activation energies of guests in films of TiN (205% of their size, with all of ours too high). Such measurements disagree widely, and a film may have open gaps between its grains."}, {"for": ["Co in place of Ta, with one Ta vacancy"], "about": "r²SCAN forms and saddles in the DFT code, from a learned potential's search, with the other methods as single points on those structures, scaled to their own lattices. They're at 0 K, with one defect in a small periodic cell. Each migration barrier counts from the lowest state in its own cell, so a boundary that binds the mover can have a higher one than the crystal and still carry more. A migration barrier leaves out the cost of forming the defect. No antisites were sought. Too few measurements could be compared to pass or fail our migration barriers in conducting compounds. The mean error of r²SCAN was 1.56 eV for 3 loosely measured activation energies of guests in films of TiN (205% of their size, with all of ours too high). Such measurements disagree widely, and a film may have open gaps between its grains."}], "members": [{"member": "C in place of N, with one N vacancy", "r²SCAN": -1.16, "PBEsol": -0.61, "RPBE": -0.74}, {"member": "the N vacancy", "r²SCAN": -1.81, "PBEsol": -1.4, "RPBE": -1.54}, {"member": "O in place of N, with one N vacancy", "note": "For O in place of N, with one N vacancy, at the boundary: the final single point at its highest point along [1-210] is magnetic, which lowers it by 0.06 eV in r²SCAN, and it wasn't relaxed in that state.", "r²SCAN": -0.55, "PBEsol": -0.13, "RPBE": -0.28}, {"member": "F in place of N, with one N vacancy"}, {"member": "Al in place of Ta, with one Ta vacancy", "note": "For Al in place of Ta, with one Ta vacancy, at the boundary: it probably lies lower just beyond the searched zone, so it may not stay at the boundary. For Al in place of Ta, with one Ta vacancy, in the perfect crystal: the final single point at its lowest form is magnetic, which lowers it by 0.06 eV in r²SCAN, and it wasn't relaxed in that state. For Al in place of Ta, with one Ta vacancy, in the perfect crystal: the final single point at its highest point in any direction is magnetic, which lowers it by 0.09 eV in r²SCAN, and it wasn't relaxed in that state.", "r²SCAN": -0.29, "RPBE": -0.34}, {"member": "Si in place of Ta, with one Ta vacancy", "note": "For Si in place of Ta, with one Ta vacancy, in the perfect crystal: the final single point at its highest point in any direction is magnetic, which lowers it by 0.07 eV in r²SCAN, and it wasn't relaxed in that state.", "r²SCAN": -0.29, "PBEsol": -0.37, "RPBE": -0.13}, {"member": "Cl in place of N, with one N vacancy", "note": "For Cl in place of N, with one N vacancy, in the perfect crystal: the final single point at its lowest form is magnetic, which lowers it by 0.13 eV in r²SCAN, and it wasn't relaxed in that state.", "r²SCAN": -0.92, "PBEsol": -0.28, "RPBE": -0.61}, {"member": "Co in place of Ta, with one Ta vacancy", "r²SCAN": 0.23}, {"member": "Cu in place of Ta, with one Ta vacancy", "note": "For Cu in place of Ta, with one Ta vacancy, at the boundary: it probably lies lower just beyond the searched zone, so it may not stay at the boundary. For Cu in place of Ta, with one Ta vacancy, in the perfect crystal: the final single point at its highest point in any direction is magnetic, which lowers it by 0.07 eV in r²SCAN, and it wasn't relaxed in that state.", "r²SCAN": 0.72, "RPBE": 0.47}, {"member": "Ru in place of Ta, with one Ta vacancy", "note": "For Ru in place of Ta, with one Ta vacancy, in the perfect crystal: the final single point at its highest point in any direction is magnetic, which lowers it by 0.06 eV in r²SCAN, and it wasn't relaxed in that state.", "r²SCAN": -0.37, "PBEsol": -0.52}, {"member": "the Ta vacancy", "note": "For the Ta vacancy, at the boundary: it probably lies lower just beyond the searched zone, so it may not stay at the boundary. ", "r²SCAN": 0.45, "PBEsol": 0.55, "RPBE": 0.62}, {"member": "W in place of Ta, with one Ta vacancy", "note": "For W in place of Ta, with one Ta vacancy, in the perfect crystal: the final single point at its highest point in any direction is magnetic, which lowers it by 0.08 eV in r²SCAN, and it wasn't relaxed in that state.", "r²SCAN": -0.03, "PBEsol": -0.37, "RPBE": -0.23}]}, {"quantity": "activation energy of that mover's dilute flux in the easiest direction less the perfect crystal's, in eV (with the segregation energy counted)", "methods_and_checks": [{"for": ["C in place of N, with one N vacancy", "the N vacancy", "Cl in place of N, with one N vacancy", "the Ta vacancy", "W in place of Ta, with one Ta vacancy"], "about": "r²SCAN forms and saddles in the DFT code, from a learned potential's search, with the other methods as single points on those structures, scaled to their own lattices. They're at 0 K, with one defect in a small periodic cell. Each migration barrier counts from the lowest state in its own cell, so a boundary that binds the mover can have a higher one than the crystal and still carry more. A migration barrier leaves out the cost of forming the defect. No antisites were sought. Too few measurements could be compared to pass or fail our migration barriers in conducting compounds. The mean error of r²SCAN was 1.56 eV for 3 loosely measured activation energies of guests in films of TiN (205% of their size, with all of ours too high). Such measurements disagree widely, and a film may have open gaps between its grains."}, {"for": ["O in place of N, with one N vacancy", "F in place of N, with one N vacancy", "Al in place of Ta, with one Ta vacancy", "Si in place of Ta, with one Ta vacancy", "Cu in place of Ta, with one Ta vacancy", "Ru in place of Ta, with one Ta vacancy"], "about": "r²SCAN forms and saddles in the DFT code, from a learned potential's search, with the other methods as single points on those structures, scaled to their own lattices. They're at 0 K, with one defect in a small periodic cell. Each migration barrier counts from the lowest state in its own cell, so a boundary that binds the mover can have a higher one than the crystal and still carry more. A migration barrier leaves out the cost of forming the defect. No antisites were sought. Too few measurements could be compared to pass or fail our migration barriers in conducting compounds. The mean error of r²SCAN was 1.56 eV for 3 loosely measured activation energies of guests in films of TiN (205% of their size, with all of ours too high). Such measurements disagree widely, and a film may have open gaps between its grains. The perfect crystal's energy, from which a segregation energy counts, is corrected to a cell of 432 sites, by r²SCAN's change there, in every method. "}, {"for": ["Co in place of Ta, with one Ta vacancy"], "about": "r²SCAN forms and saddles in the DFT code, from a learned potential's search, with the other methods as single points on those structures, scaled to their own lattices. They're at 0 K, with one defect in a small periodic cell. Each migration barrier counts from the lowest state in its own cell, so a boundary that binds the mover can have a higher one than the crystal and still carry more. A migration barrier leaves out the cost of forming the defect. No antisites were sought. Too few measurements could be compared to pass or fail our migration barriers in conducting compounds. The mean error of r²SCAN was 1.56 eV for 3 loosely measured activation energies of guests in films of TiN (205% of their size, with all of ours too high). Such measurements disagree widely, and a film may have open gaps between its grains."}], "members": [{"member": "C in place of N, with one N vacancy", "r²SCAN": -2.81, "PBEsol": -2.18, "RPBE": -2.23}, {"member": "the N vacancy", "r²SCAN": -3.73, "PBEsol": -3.19, "RPBE": -3.26}, {"member": "O in place of N, with one N vacancy", "note": "For O in place of N, with one N vacancy, at the boundary: the final single point at its highest point along [1-210] is magnetic, which lowers it by 0.06 eV in r²SCAN, and it wasn't relaxed in that state.", "r²SCAN": -3.66, "PBEsol": -3.07, "RPBE": -3.16}, {"member": "F in place of N, with one N vacancy", "r²SCAN": -5.64, "PBEsol": -5.18, "RPBE": -5.07}, {"member": "Al in place of Ta, with one Ta vacancy", "note": "For Al in place of Ta, with one Ta vacancy, at the boundary: it probably lies lower just beyond the searched zone, so it may not stay at the boundary. For Al in place of Ta, with one Ta vacancy, in the perfect crystal: the final single point at its lowest form is magnetic, which lowers it by 0.06 eV in r²SCAN, and it wasn't relaxed in that state. For Al in place of Ta, with one Ta vacancy, in the perfect crystal: the final single point at its highest point in any direction is magnetic, which lowers it by 0.09 eV in r²SCAN, and it wasn't relaxed in that state.", "r²SCAN": -1.82, "PBEsol": -1.3, "RPBE": -1.48}, {"member": "Si in place of Ta, with one Ta vacancy", "note": "For Si in place of Ta, with one Ta vacancy, in the perfect crystal: the final single point at its highest point in any direction is magnetic, which lowers it by 0.07 eV in r²SCAN, and it wasn't relaxed in that state.", "r²SCAN": -1.81, "PBEsol": -1.22, "RPBE": -1.43}, {"member": "Cl in place of N, with one N vacancy", "note": "For Cl in place of N, with one N vacancy, in the perfect crystal: the final single point at its lowest form is magnetic, which lowers it by 0.13 eV in r²SCAN, and it wasn't relaxed in that state.", "r²SCAN": -5.48, "PBEsol": -4.63, "RPBE": -4.88}, {"member": "Co in place of Ta, with one Ta vacancy", "r²SCAN": -1.0}, {"member": "Cu in place of Ta, with one Ta vacancy", "note": "For Cu in place of Ta, with one Ta vacancy, at the boundary: it probably lies lower just beyond the searched zone, so it may not stay at the boundary. For Cu in place of Ta, with one Ta vacancy, in the perfect crystal: the final single point at its highest point in any direction is magnetic, which lowers it by 0.07 eV in r²SCAN, and it wasn't relaxed in that state.", "r²SCAN": -0.84, "PBEsol": -1.05, "RPBE": -0.78}, {"member": "Ru in place of Ta, with one Ta vacancy", "note": "For Ru in place of Ta, with one Ta vacancy, in the perfect crystal: the final single point at its highest point in any direction is magnetic, which lowers it by 0.06 eV in r²SCAN, and it wasn't relaxed in that state.", "r²SCAN": -1.38, "PBEsol": -1.01, "RPBE": -1.27}, {"member": "the Ta vacancy", "note": "For the Ta vacancy, at the boundary: it probably lies lower just beyond the searched zone, so it may not stay at the boundary. ", "r²SCAN": -0.21, "PBEsol": 0.21, "RPBE": 0.16}, {"member": "W in place of Ta, with one Ta vacancy", "note": "For W in place of Ta, with one Ta vacancy, in the perfect crystal: the final single point at its highest point in any direction is magnetic, which lowers it by 0.08 eV in r²SCAN, and it wasn't relaxed in that state.", "r²SCAN": -1.21, "PBEsol": -1.18, "RPBE": -1.17}], "agreement": {"margin": 0.05, "all methods": {"on_each_member's_sign": {"agree": 10, "disagree": 1}, "on_each_pair's_order": {"agree": 51, "disagree": 1, "too_close_to_tell": 3}}, "PBEsol against r²SCAN": {"on_each_member's_sign": {"agree": 10, "disagree": 1}, "on_each_pair's_order": {"agree": 51, "disagree": 1, "too_close_to_tell": 3}, "mean_difference": 0.435, "mean_absolute_difference_as_percent_of_the_mean_size": 18.2, "mean_absolute_difference_in_changes_between_members_as_percent_of_their_mean_size": 14.9}, "RPBE against r²SCAN": {"on_each_member's_sign": {"agree": 10, "disagree": 1}, "on_each_pair's_order": {"agree": 54, "disagree": 0, "too_close_to_tell": 1}, "mean_difference": 0.365, "mean_absolute_difference_as_percent_of_the_mean_size": 14.1, "mean_absolute_difference_in_changes_between_members_as_percent_of_their_mean_size": 11.4}}}]}